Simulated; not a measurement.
{"property": "migration barrier, by several methods", "host": "Si", "host_structure": "diamond-cubic", "defect": "interstitial Fe", "charge": 0, "unpaired_electrons": 2, "definition": "The highest point of the lowest path that was found on which the guest can travel without end in at least one direction, counted from the defect's lowest form (a form is a relaxed local minimum), at a fixed charge and spin. As for diffusion in equilibrium, the path needn't pass through that form, though a guest that starts there has to get out of it first. The guest may take a host atom's site while that atom stays beside it (within 3.3 Å for the lowest form, unless the path has a lower one, and about 4.7 Å on the way, or 0.3 Å more in the larger cell). It leaves out the energy to form the defect, and any trapping at others. That path is r²SCAN's, for travel in all three dimensions. A rough first look in r²SCAN tried the charges +2, +1 and 0. This one was taken as the lowest of those over part of the gap. It needn't be the stable one at a given Fermi level.", "in_every_method": "The structures are r²SCAN's, in fixed supercells on the host's r²SCAN lattice, and the other methods' values are at those. A method shares the doubts of those that it builds on. There is no zero-point, thermal or spin–orbit term, and the two functionals have no added dispersion term. The number of unpaired electrons is held.", "check_against_measurements": "The measured barriers were of guests and vacancies, mostly in silicon, all under 2.1 eV, and none of a halogen. RPA+ and CCSD(T) came no nearer than r²SCAN. The search can miss a lower form or path, which no later method would mend, and a measured barrier can include trapping or be along a harder direction.", "methods": [{"method": "r²SCAN", "program": "dft", "how": "Plane-wave PAW DFT, on the host's r²SCAN lattice, with the supercell fixed and all atoms free. Forms were relaxed from many starts and joined by climbing-image elastic bands, in r²SCAN at 420 eV, in 64 sites with 2×2×2 k-points. The search then went on from its low forms and hops in 216 sites with one mean-value k-point. In all it took 67 relaxations and 33 bands in r²SCAN. r²SCAN's barrier is from single points on the deciding structures, at 520 eV with 2×2×2 k-points. Those runs were made earlier, and aren't among the times below.", "known_error": "It missed 20 measured barriers in covalent semiconductors by 0.11 eV on average (at worst 0.75 too low).", "barrier_eV": 0.74}, {"method": "HSE06", "program": "dft", "how": "r²SCAN's value, plus the change from r²SCAN to HSE06 in self-consistent single points, in 64 sites at 520 eV with 2×2×2 k-points.", "known_error": "It missed 20 measured barriers in covalent semiconductors by 0.14 eV on average (at worst 0.76 too low).", "barrier_eV": 0.73}, {"method": "RPA+ on r²SCAN's orbitals", "program": "dft", "how": "r²SCAN's value, plus the change from r²SCAN to exact exchange with random-phase correlation and a local short-range correction, evaluated once on r²SCAN's orbitals. That is for the whole cell of 64 sites at 500 eV, without the cores' correlation, at the one k-point (½, ½, 0).", "known_error": "It missed 19 measured barriers in covalent semiconductors by 0.11 eV on average (at worst 0.78 too low). Another k-point moved its change by up to 0.24 eV in a test with a small gap, and by 0.03 or less in four others.", "barrier_eV": 0.78, "each_run_with_its_scf": ["25.1 minutes on 32 vCPUs, with 17 GiB", "20.5 minutes on 32 vCPUs, with 17 GiB"]}, {"method": "RPA+ on HSE06's orbitals", "program": "dft", "how": "HSE06's value, plus the change from HSE06 to exact exchange with random-phase correlation and a local short-range correction, evaluated once on HSE06's orbitals. That is for the whole cell of 64 sites at 500 eV, without the cores' correlation, at the one k-point (½, ½, 0).", "known_error": "It missed 20 measured barriers in covalent semiconductors by 0.11 eV on average (at worst 0.77 too low). Other k-points moved its change by up to 0.05 eV in five hops in Si and Ge.", "barrier_eV": 0.77, "each_run_with_its_scf": ["71.7 minutes on 32 vCPUs, with 24 GiB", "56.1 minutes on 32 vCPUs, with 24 GiB"]}, {"method": "CCSD(T) embedded in RPA+", "program": "dft", "how": "The value in RPA+ on HSE06's orbitals, plus the change when coupled cluster with singles, doubles and perturbative triples replaces it for 60 electrons on and around 1 Fe and 7 Si, in the same cell and at the same k-point. It keeps about 8 to 11 virtual natural orbitals for each occupied one, with an MP2 correction for more. The rest of the crystal stays in RPA+.", "known_error": "It missed 20 measured barriers in covalent semiconductors by 0.11 eV on average (at worst 0.73 too low). A larger region or more virtual orbitals moved it by up to 0.03 eV in five simple closed-shell hops.", "doubts": ["Some of these results are doubtful; see the notes after them."], "barrier_eV": 0.82, "each_run_with_its_scf_and_rpa": ["107.8 minutes on 60 vCPUs, with 90 GiB", "151.0 minutes on 60 vCPUs, with 76 GiB"], "notes_on_the_results": {"doubts": ["The program warned of embedding_open_shell_cut, as given below."]}}], "warnings_in_those_runs": {"correlation_precision": "With these settings, the correlated method runs partly below double precision.", "embedding_open_shell_cut": "Energy differences, such as spin gaps, can be wrong by several tenths of an eV."}, "structures": {"about": "r²SCAN's places in the smaller cell, in Å, of the atoms near the change, at the minimum and then at the saddle, where like atoms are paired by nearness. The saddle needn't lie beside the minimum, so the arrows needn't show a single hop, and an atom's periodic image may be nearer to the guest than the place that is shown. A star marks CCSD(T)'s region.", "unit_cell_ang": [[5.444, 0.0, 0.0], [0.0, 5.444, 0.0], [0.0, 0.0, 5.444]], "supercell_ang": [[0.0, -10.888, 0.0], [-10.888, 0.0, 0.0], [0.0, 0.0, -10.888]], "atoms": ["Fe* 0.00 0.00 0.00 → 0.46 -0.45 -0.47", "Si* 1.38 -1.38 1.38 → 1.38 -1.38 1.43", "Si* 0.00 0.00 -2.73 → 0.03 -0.03 -2.72", "Si* -1.38 -1.38 -1.38 → -1.48 -1.41 -1.35", "Si* 1.38 1.38 -1.38 → 1.41 1.48 -1.36", "Si* -1.38 1.38 1.38 → -1.34 1.34 1.34", "Si* 2.73 0.00 0.00 → 2.77 0.05 -0.01", "Si* 0.00 -2.73 0.00 → -0.05 -2.77 -0.01", "Si 0.00 0.00 2.73 → 0.00 0.00 2.74", "Si 0.00 2.73 0.00 → 0.00 2.77 0.00", "Si -2.73 0.00 0.00 → -2.77 0.00 0.00"]}, "run_times": ["r²SCAN single point, in the DFT code, 2 runs (65 atoms): 25 to 45 s each on 16 vCPUs (AMD EPYC).", "HSE06 single point, in the DFT code, 2 runs (65 atoms): 121 to 383 s each on 16 vCPUs (AMD EPYC).", "RPA+ single point, in the DFT code, 4 runs (65 atoms): 1,232 to 4,306 s each on 32 vCPUs (Intel Xeon).", "CCSD(T) within RPA+ single point, in the DFT code, 2 runs (65 atoms): 6,473 to 9,061 s each on 60 vCPUs (Intel Xeon)."]}